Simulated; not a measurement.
{"series": "Tensile strength of grain boundaries of Ni (fcc) with S", "what_changes": "the boundary, and with it the coverage", "about": "These values are gathered from the members' own records, and the series may have further members that aren't given here. A pair of members is compared in the methods that have both. The methods disagree on it if two put it in opposite orders, each by more than any stated margin, and it's otherwise too close to tell if one is within that margin. Signs are counted likewise. A percentage is null where the mean size is within the margin. Agreement between methods doesn't show that they're right.", "quantities": [{"quantity": "the ideal tensile strength, in GPa", "methods_and_checks": ["Plane-wave PAW DFT in VASP 6.6.1 (our patched build, which its runs name), at 0 K, without vibrations or spin–orbit coupling. A periodic bicrystal is stretched along its boundaries' normal, with its width held at the bulk's and no shear strain, and its atoms are relaxed at each step. The strength is the highest normal stress on that path. r²SCAN, PBEsol and RPBE each have a path of their own, on their own lattice and with their own random shaking. The cell is too small for a crack or a dislocation to start locally, so this is an ideal strength, far above a real one. In our tests, other shaking and a finer k-mesh changed 15 strengths of six boundaries by a median 2%, but one by over 10% (Cu with Bi), and moved Cu's stresses before the peak by up to 9% of its strength, and Al's by about 5%. Merely rerunning an Ir boundary that rearranges changed its strength by up to 12%. Doubling the cell's narrow side lowered the strength of Mo's Σ5 (310) by 11%, and made the Σ3 (111) of Mo and W give way sooner too, but didn't change that of NiAl's Σ5 (310). A second code, our DFT code, with the unstretched cell's height and shear relaxed, gave seven r²SCAN strengths from 5% lower to 0.5% higher. This sort passed its lab check, of the sign of a guest's effect in metals, but with no margin. By the median of two or three boundaries, r²SCAN had the right sign for 36 of 37 pairs of guest and metal that mechanical tests find embrittled, and for 4 of 6 that they find strengthened. Three of those six changes are within 2% of zero, and it wrongly has Th weaken Ir by about 30%. Two more pairs had too few values. Most of the measurements are loose, and the strengths' sizes are unchecked."], "members": [{"member": "Σ5 (210)[001] symmetric tilt boundary, at 7.4 atoms per nm²"}, {"member": "Σ5 (310)[001] symmetric tilt boundary, at 5.2 atoms per nm²"}]}, {"quantity": "its change from that of the clean boundary, in per cent", "methods_and_checks": ["Plane-wave PAW DFT in VASP 6.6.1 (our patched build, which its runs name), at 0 K, without vibrations or spin–orbit coupling. A periodic bicrystal is stretched along its boundaries' normal, with its width held at the bulk's and no shear strain, and its atoms are relaxed at each step. The strength is the highest normal stress on that path. r²SCAN, PBEsol and RPBE each have a path of their own, on their own lattice and with their own random shaking. The cell is too small for a crack or a dislocation to start locally, so this is an ideal strength, far above a real one. In our tests, other shaking and a finer k-mesh changed 15 strengths of six boundaries by a median 2%, but one by over 10% (Cu with Bi), and moved Cu's stresses before the peak by up to 9% of its strength, and Al's by about 5%. Merely rerunning an Ir boundary that rearranges changed its strength by up to 12%. Doubling the cell's narrow side lowered the strength of Mo's Σ5 (310) by 11%, and made the Σ3 (111) of Mo and W give way sooner too, but didn't change that of NiAl's Σ5 (310). A second code, our DFT code, with the unstretched cell's height and shear relaxed, gave seven r²SCAN strengths from 5% lower to 0.5% higher. This sort passed its lab check, of the sign of a guest's effect in metals, but with no margin. By the median of two or three boundaries, r²SCAN had the right sign for 36 of 37 pairs of guest and metal that mechanical tests find embrittled, and for 4 of 6 that they find strengthened. Three of those six changes are within 2% of zero, and it wrongly has Th weaken Ir by about 30%. Two more pairs had too few values. Most of the measurements are loose, and the strengths' sizes are unchecked."], "members": [{"member": "Σ5 (210)[001] symmetric tilt boundary, at 7.4 atoms per nm²"}, {"member": "Σ5 (310)[001] symmetric tilt boundary, at 5.2 atoms per nm²"}]}]}